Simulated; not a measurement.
{"material": "Pm-3m MgAg(110) on P6₃/mmc Li₃P(0001)", "family": "metals on semiconductors and insulators", "design": {"substrate": "Li3P", "film": "MgAg", "fit": 1}, "method": "One abrupt interface between two stoichiometric slabs in vacuum, at 0 K, with the film strained to the substrate. Indices are on the axes of each space group's standard setting. Each crystal was relaxed beforehand in r²SCAN+rVV10 in VASP. The learned potential PET-MAD ranked its faces and endings, and with D3 chose the arrangement, and but for magnetic metals and some other magnets set the film's thinning and inner displacements and each slab's far face, which DFT holds as they are. r²SCAN+rVV10 in our DFT code (PAW, 480 eV, dipole correction) relaxed up to 6 Å on each side of the interface, and the same atoms of each slab alone, for up to three pairs of endings. The values are those of the pair with the highest work of separation less the cost of its two cuts, which is the potential's less what the bare slabs gain in DFT. Band edges are those of the unstrained bulk crystals in HSE06, plus any spin–orbit shift from r²SCAN in VASP, lined up by the atoms' potentials in each slab's middle, and followed to the interface along any field there.", "check_against_measurements": {"summary": "The barriers were compared with published measurements on 249 pairs, whatever face was measured and with a pair's two barriers related by its measured gap, and were 0.45 eV off for electrons and 0.53 for holes (root mean square), with the largest misses on wide gaps. Their differences between two substrates under one metal beat predicting none, though for electrons only narrowly without the gaps of over 5 eV, but those between two metals on one substrate didn't: they were 0.44 eV off against 0.38, though 70% of those measured at 0.2 eV or more had the right sign. The works were compared with those of 62 pairs, mostly from liquid drops on ceramics or glass and then raised by 28% (the median by which the solid metals' calculated surface energies exceed their liquids' measured surface tensions), and were 0.76 J/m² too high on average, most of all on nitrides, SiC and diamond, and their differences were worse than predicting none (1.04 against 0.54 J/m²). The dipole is unchecked. Where two metals' barriers were calculated to differ by 0.65 eV or more, the measured difference was typically a third of that, so a ranking of metals is the calculation's, and may not hold in real contacts. The 25 electron barriers that were calculated at 0.6 eV or less, with 1.5 eV or more for holes, were 0.5 eV too low on average. About a fifth of the library was added after this comparison: most of its magnets, ordered alloys and semimetals, every crystal of over 24 atoms, and those with Pr, Nd or a noble gas. Eleven electron barriers with those metals, seven of them Cr's, were then 0.77 eV off, or 0.43 without Cr on BN, which was 2.2 eV too low. Three more were stopped unfinished.", "properties": {"electron barrier": {"bar": "missed, with an error in a change of substrate of 0.63 eV, against a bar of 0.40 and 1.31 for predicting no change", "least_change_taken_as_resolved": "0.65 eV"}, "hole barrier": {"bar": "missed, with an error in a change of substrate of 0.80 eV, against a bar of 0.40 and 1.71 for predicting no change", "least_change_taken_as_resolved": "0.8 eV"}}, "failed": {"a barrier's change between two metals on one substrate": "an error of 0.44 eV, against a bar of 0.40 and 0.38 for predicting no change", "work of separation": "an error in a change of 1.04 J/m², against a bar of 0.45 and 0.54 for predicting no change"}}, "known_limit": "Against measurements of liquid metals on crystals with a gap, this method's works of separation did worse than predicting no change. They are those of ideal, clean faces, and can be many times the measured ones, above all on diamond, SiC and nitrides.", "warnings": ["Nothing tests how far the two crystals would react in time, or whether this interface could be grown. Other faces, endings or oxygen contents can give very different values."], "substrate": {"formula": "Li3P", "space_group": "P6_3/mmc", "lattice_lengths_A": [4.221, 4.221, 7.534], "face": "(0001)", "cells_in_the_ending": 1, "outer_planes_before_relaxing": "Li, LiP at 1.3 Å, Li at 2.5 Å", "on_the_relaxed_bare_face": "each element's outermost atom lies at a depth of 0.0 Å for Li and 1.1 Å for P", "hse06_gap_eV": 1.28, "r2scan_rvv10_gap_without_spin_orbit_coupling_eV": 1.05, "spin_orbit_coupling_included": false, "bare_ionisation_energy_eV": 3.39, "bare_electron_affinity_eV": 2.11}, "film": {"formula": "MgAg", "space_group": "Pm-3m", "lattice_lengths_A": [3.286, 3.286, 3.286], "face": "(110)", "cells_in_the_ending": 1, "outer_planes_before_relaxing": "MgAg, MgAg at 2.3 Å", "on_the_relaxed_bare_face": "each element's outermost atom lies at a depth of 0.0 Å for Mg and 0.2 Å for Ag", "note": "The lattice lengths are the unstrained crystal's, and the bare levels the strained film's.", "bare_work_function_eV": 4.12}, "fit": "8 cells of MgAg(110) on 8 of Li₃P(0001), with [1-11] along [5-4-10], in 123.4 Å² and 272 atoms; the film is strained by +3.3% and −2.2% in the plane and −0.1% along its normal", "values": {"electron_barrier_eV": 0.18, "hole_barrier_eV": 1.1, "work_of_separation_J_per_m2": 0.63, "shortest_distance_across_A": 2.55, "interface_dipole_eV": 1.84}, "standard_errors": {}, "definitions": {"electron_barrier_eV": "The substrate's conduction edge less the Fermi level.", "hole_barrier_eV": "The Fermi level less the substrate's valence edge.", "work_of_separation_J_per_m2": "The energy to part the interface into two relaxed slabs, with the film still strained.", "shortest_distance_across_A": "The shortest distance between an atom of the substrate and one of the film.", "interface_dipole_eV": "How far joining raises the film's levels against the substrate's, from where a common vacuum level puts them."}, "search": ["the learned potential PET-MAD, with D3's dispersion, relaxed 32 placings, and has a work of separation of 0.98 J/m² for this one", "Li₃P ends, before relaxing and in one cell of its face, in Li, LiP at 1.3 Å, Li at 2.5 Å", "MgAg ends, before relaxing and in one cell of its face, in MgAg, MgAg at 2.3 Å"], "other_endings": [], "bonding": "shortest distance across 2.55 Å (Ag–Li, the film's atom first); contacts within 1.17 times their covalent radii and 0.7 Å of both atoms' shortest: Ag–Li 9.7 per nm² at 2.55–3.11 Å, Mg–Li 9.7 per nm² at 2.69–3.14 Å, Ag–P 0.8 per nm² at 2.76 Å, Mg–P 1.6 per nm² at 2.79–2.81 Å", "structure": {"cell_A": [[-2.111, 10.967, 0.0], [-10.553, -3.656, 0.0], [0.0, 0.0, 46.08]], "symbols": "Li Li P Li Li Li P Li Li Li P Li Li Li P Li Li Li P Li Li Li P Li Li Li P Li Li Li P Li Li Li P Li Li Li P Li Li Li P Li Li Li P Li Li Li P Li Li Li P Li Li Li P Li Li Li P Li Li Li P Li Li Li P Li Li Li P Li Li Li P Li Li Li P Li Li Li P Li Li Li P Li Li Li P Li Li Li P Li Li Li P Li Li Li P Li Li Li P Li Li Li P Li Li Li P Li Li Li P Li Li Li P Li Li Li P Li Li Li P Li Li Li P Li Li Li P Li Li Li P Li Li Li P Li Li Li P Li Li Li P Li Li Li P Li Li Li P Li Li Li P Li Li Li P Li Li Li P Li Li Li P Li Li Li P Li Li Li P Li Mg Ag Mg Ag Mg Ag Mg Ag Mg Ag Mg Ag Mg Ag Mg Ag Mg Ag Mg Ag Mg Ag Mg Ag Mg Ag Mg Ag Mg Ag Mg Ag Mg Ag Mg Ag Mg Ag Mg Ag Mg Ag Mg Ag Mg Ag Mg Ag Mg Ag Mg Ag Mg Ag Mg Ag Mg Ag Mg Ag Mg Ag Mg Ag Mg Ag Mg Ag Mg Ag Mg Ag Mg Ag Mg Ag Mg Ag Mg Ag", "substrate_atoms": 192, "positions_from_the_learned_potential_A": [[-6.33, 1.22, 6.83], [-8.44, -0.0, 8.08], [-8.44, 2.44, 7.96], [-6.33, 1.22, 9.25], [-8.44, 2.44, 10.49], [-8.44, -0.0, 11.73], [-6.33, 1.22, 11.73], [-8.44, 2.44, 12.98], [-6.33, 1.22, 14.24], [-8.44, -0.0, 15.5], [-8.44, 2.44, 15.5], [-6.33, 1.22, 16.75], [-8.44, 2.44, 18.01], [-8.44, -0.0, 19.26], [-6.33, 1.22, 19.26], [-8.44, 2.44, 20.51], [-6.33, 1.22, 21.78], [-8.45, 0.0, 22.99], [-8.44, 2.44, 23.05], [-6.36, 1.18, 24.25], [-8.35, 2.39, 25.54], [-8.5, -0.06, 27.07], [-6.38, 1.12, 26.93], [-8.54, 2.35, 27.94], [-8.44, 4.88, 6.83], [-10.55, 3.66, 8.08], [-10.55, 6.09, 7.96], [-8.44, 4.87, 9.25], [-10.55, 6.09, 10.49], [-10.55, 3.66, 11.73], [-8.44, 4.87, 11.73], [-10.55, 6.09, 12.98], [-8.44, 4.87, 14.24], [-10.55, 3.66, 15.5], [-10.55, 6.09, 15.5], [-8.44, 4.87, 16.75], [-10.55, 6.09, 18.01], [-10.55, 3.66, 19.26], [-8.44, 4.87, 19.26], [-10.55, 6.09, 20.51], [-8.44, 4.87, 21.78], [-10.56, 3.66, 22.99], [-10.55, 6.1, 23.03], [-8.48, 4.88, 24.26], [-10.67, 6.17, 25.48], [-10.55, 3.69, 26.65], [-8.39, 4.85, 26.88], [-10.6, 6.02, 27.88], [-2.11, 1.22, 6.83], [-4.22, -0.0, 8.08], [-4.22, 2.44, 7.96], [-2.11, 1.22, 9.25], [-4.22, 2.44, 10.49], [-4.22, -0.0, 11.73], [-2.11, 1.22, 11.73], [-4.22, 2.44, 12.98], [-2.11, 1.22, 14.24], [-4.22, -0.0, 15.5], [-4.22, 2.44, 15.5], [-2.11, 1.22, 16.75], [-4.22, 2.44, 18.01], [-4.22, -0.0, 19.26], [-2.11, 1.22, 19.26], [-4.22, 2.44, 20.51], [-2.11, 1.22, 21.78], [-4.22, -0.01, 23.02], [-4.22, 2.43, 23.02], [-2.11, 1.25, 24.2], [-4.36, 2.41, 25.49], [-4.22, 0.07, 27.15], [-2.1, 1.28, 26.7], [-3.84, 2.71, 27.79], [-4.22, 4.88, 6.83], [-6.33, 3.66, 8.08], [-6.33, 6.09, 7.96], [-4.22, 4.87, 9.25], [-6.33, 6.09, 10.49], [-6.33, 3.66, 11.73], [-4.22, 4.87, 11.73], [-6.33, 6.09, 12.98], [-4.22, 4.87, 14.24], [-6.33, 3.66, 15.5], [-6.33, 6.09, 15.5], [-4.22, 4.87, 16.75], [-6.33, 6.09, 18.01], [-6.33, 3.66, 19.26], [-4.22, 4.87, 19.26], [-6.33, 6.09, 20.51], [-4.22, 4.87, 21.78], [-6.34, 3.65, 23.0], [-6.33, 6.09, 23.0], [-4.19, 4.85, 24.18], [-6.28, 5.9, 25.4], [-6.28, 3.56, 27.35], [-4.21, 4.87, 26.67], [-6.21, 6.06, 27.66], [-6.33, 8.53, 6.83], [-8.44, 7.31, 8.08], [-6.33, -1.22, 7.96], [-6.33, 8.53, 9.25], [-6.33, -1.22, 10.49], [-8.44, 7.31, 11.73], [-6.33, 8.53, 11.73], [-6.33, -1.22, 12.98], [-6.33, 8.53, 14.24], [-8.44, 7.31, 15.5], [-6.33, -1.22, 15.5], [-6.33, 8.53, 16.75], [-6.33, -1.22, 18.01], [-8.44, 7.31, 19.26], [-6.33, 8.53, 19.26], [-6.33, -1.22, 20.51], [-6.33, 8.53, 21.78], [-8.44, 7.31, 22.99], [-6.33, -1.22, 23.05], [-6.33, 8.49, 24.27], [-6.36, -1.14, 25.52], [-8.42, 7.25, 26.78], [-6.26, 8.49, 26.86], [-6.18, -1.47, 27.85], [-8.44, -2.44, 6.83], [-2.11, 10.97, 8.08], [-10.55, -1.22, 7.96], [-8.44, -2.44, 9.25], [-10.55, -1.22, 10.49], [0.0, 0.0, 11.73], [-8.44, -2.44, 11.73], [-10.55, -1.22, 12.98], [-8.44, -2.44, 14.24], [0.0, 0.0, 15.5], [-10.55, -1.22, 15.5], [-8.44, -2.44, 16.75], [-10.55, -1.22, 18.01], [0.0, 0.0, 19.26], [-8.44, -2.44, 19.26], [-10.55, -1.22, 20.51], [-8.44, -2.44, 21.78], [-10.55, -3.64, 22.99], [-10.55, -1.21, 23.03], [-8.42, -2.42, 24.23], [-10.46, -1.29, 25.5], [-0.02, 0.05, 27.02], [-8.44, -2.48, 26.83], [-10.92, -0.87, 27.91], [-10.55, 1.22, 6.83], [-2.11, 3.66, 8.08], [-2.11, 6.09, 7.96], [-10.55, 1.22, 9.25], [-2.11, 6.09, 10.49], [-2.11, 3.66, 11.73], [-10.55, 1.22, 11.73], [-2.11, 6.09, 12.98], [-10.55, 1.22, 14.24], [-2.11, 3.66, 15.5], [-2.11, 6.09, 15.5], [-10.55, 1.22, 16.75], [-2.11, 6.09, 18.01], [-2.11, 3.66, 19.26], [-10.55, 1.22, 19.26], [-2.11, 6.09, 20.51], [-10.55, 1.22, 21.78], [-2.1, 3.66, 22.94], [-2.11, 6.09, 22.99], [-10.52, 1.23, 24.23], [-2.13, 6.22, 25.4], [-2.09, 3.74, 26.27], [-10.56, 1.28, 26.76], [-2.12, 6.12, 27.77], [-2.11, 8.53, 6.83], [-4.22, 7.31, 8.08], [-4.22, 9.75, 7.96], [-2.11, 8.53, 9.25], [-4.22, 9.75, 10.49], [-4.22, 7.31, 11.73], [-2.11, 8.53, 11.73], [-4.22, 9.75, 12.98], [-2.11, 8.53, 14.24], [-4.22, 7.31, 15.5], [-4.22, 9.75, 15.5], [-2.11, 8.53, 16.75], [-4.22, 9.75, 18.01], [-4.22, 7.31, 19.26], [-2.11, 8.53, 19.26], [-4.22, 9.75, 20.51], [-2.11, 8.53, 21.78], [-4.22, 7.31, 22.99], [-4.22, 9.75, 23.0], [-2.13, 8.58, 24.2], [-4.19, 9.79, 25.44], [-4.17, 7.31, 26.76], [-2.12, 8.57, 26.71], [-4.26, 9.76, 27.78], [-10.29, 3.17, 39.25], [-9.76, 0.43, 39.04], [-8.58, 1.57, 36.83], [-11.48, 2.03, 36.9], [-10.29, 3.17, 34.57], [-9.77, 0.43, 34.57], [-8.67, 1.57, 32.3], [-11.52, 1.92, 32.27], [-10.48, 3.24, 30.03], [-9.73, 0.55, 29.91], [-6.86, -0.03, 39.25], [-8.45, 8.2, 39.04], [-5.15, -1.63, 36.83], [-8.05, -1.17, 36.9], [-6.87, -0.03, 34.57], [-8.45, 8.2, 34.57], [-5.16, -1.57, 32.32], [-8.08, -1.15, 32.1], [-6.85, 0.23, 29.8], [-8.42, 8.24, 30.16], [-2.12, 4.54, 39.25], [-1.59, 1.8, 39.04], [-10.95, -0.71, 36.83], [-3.3, 3.4, 36.9], [-2.12, 4.54, 34.57], [-1.59, 1.8, 34.57], [-10.96, -0.83, 32.05], [-3.26, 3.42, 32.41], [-2.16, 4.35, 30.03], [-2.01, 1.47, 29.4], [-9.24, -2.31, 39.25], [-10.82, 5.91, 39.04], [-9.63, 7.05, 36.83], [-10.43, -3.46, 36.9], [-9.24, -2.31, 34.57], [-10.82, 5.91, 34.57], [-9.54, 7.11, 32.4], [-10.25, -3.45, 32.33], [-9.01, -2.31, 29.53], [-10.8, 5.98, 30.38], [-7.92, 5.46, 39.25], [-7.39, 2.71, 39.04], [-6.21, 3.86, 36.83], [-9.11, 4.31, 36.9], [-7.92, 5.45, 34.57], [-7.39, 2.71, 34.57], [-6.16, 3.96, 32.33], [-9.08, 4.37, 32.23], [-8.14, 5.43, 29.58], [-7.43, 2.86, 30.26], [-4.49, 2.26, 39.25], [-3.96, -0.48, 39.04], [-2.78, 0.66, 36.83], [-5.68, 1.11, 36.9], [-4.49, 2.25, 34.57], [-3.96, -0.49, 34.57], [-2.7, 0.67, 32.23], [-5.83, 1.12, 32.35], [-4.6, 2.3, 30.3], [-4.03, -0.45, 30.07], [-3.17, 10.03, 39.25], [-2.64, 7.28, 39.04], [-12.01, 4.77, 36.83], [-4.36, 8.88, 36.9], [-3.17, 10.02, 34.57], [-2.64, 7.28, 34.57], [-12.08, 4.69, 32.35], [-4.47, 8.83, 32.2], [-2.99, 10.04, 30.18], [-2.82, 7.25, 30.03], [-5.55, 7.74, 39.25], [-5.02, 5.0, 39.04], [-3.83, 6.14, 36.83], [-6.73, 6.6, 36.9], [-5.55, 7.74, 34.57], [-5.02, 5.0, 34.57], [-3.88, 6.11, 32.25], [-6.73, 6.64, 32.03], [-5.64, 7.87, 29.65], [-5.01, 5.04, 29.82]], "relaxed_positions_A": [[-6.33, 1.22, 6.83], [-8.44, -0.0, 8.08], [-8.44, 2.44, 7.96], [-6.33, 1.22, 9.25], [-8.44, 2.44, 10.49], [-8.44, 0.0, 11.73], [-6.33, 1.22, 11.73], [-8.44, 2.44, 12.98], [-6.33, 1.22, 14.24], [-8.44, 0.0, 15.5], [-8.44, 2.44, 15.5], [-6.33, 1.22, 16.75], [-8.44, 2.44, 18.01], [-8.44, 0.0, 19.26], [-6.33, 1.22, 19.26], [-8.44, 2.44, 20.51], [-6.33, 1.22, 21.78], [-8.44, 0.0, 23.03], [-8.44, 2.44, 23.04], [-6.37, 1.17, 24.28], [-8.35, 2.38, 25.59], [-8.51, -0.07, 27.1], [-6.4, 1.11, 26.92], [-8.55, 2.33, 28.0], [-8.44, 4.88, 6.83], [-10.55, 3.66, 8.08], [-10.55, 6.09, 7.96], [-8.44, 4.87, 9.25], [-10.55, 6.09, 10.49], [-10.55, 3.66, 11.73], [-8.44, 4.87, 11.73], [-10.55, 6.09, 12.98], [-8.44, 4.87, 14.24], [-10.55, 3.66, 15.5], [-10.55, 6.09, 15.5], [-8.44, 4.87, 16.75], [-10.55, 6.09, 18.01], [-10.55, 3.66, 19.26], [-8.44, 4.87, 19.26], [-10.55, 6.09, 20.51], [-8.44, 4.87, 21.78], [-10.56, 3.66, 23.01], [-10.55, 6.1, 23.02], [-8.51, 4.87, 24.31], [-10.72, 6.2, 25.51], [-10.54, 3.71, 26.7], [-8.37, 4.85, 26.91], [-10.58, 6.04, 27.93], [-2.11, 1.22, 6.83], [-4.22, -0.0, 8.08], [-4.22, 2.44, 7.96], [-2.11, 1.22, 9.25], [-4.22, 2.44, 10.49], [-4.22, 0.0, 11.73], [-2.11, 1.22, 11.73], [-4.22, 2.44, 12.98], [-2.11, 1.22, 14.24], [-4.22, 0.0, 15.5], [-4.22, 2.44, 15.5], [-2.11, 1.22, 16.75], [-4.22, 2.44, 18.01], [-4.22, 0.0, 19.26], [-2.11, 1.22, 19.26], [-4.22, 2.44, 20.51], [-2.11, 1.22, 21.78], [-4.22, -0.01, 23.06], [-4.22, 2.43, 23.03], [-2.12, 1.28, 24.25], [-4.41, 2.41, 25.57], [-4.22, 0.13, 27.23], [-2.1, 1.32, 26.74], [-3.66, 2.89, 27.89], [-4.22, 4.88, 6.83], [-6.33, 3.66, 8.08], [-6.33, 6.09, 7.96], [-4.22, 4.87, 9.25], [-6.33, 6.09, 10.49], [-6.33, 3.66, 11.73], [-4.22, 4.87, 11.73], [-6.33, 6.09, 12.98], [-4.22, 4.87, 14.24], [-6.33, 3.66, 15.5], [-6.33, 6.09, 15.5], [-4.22, 4.87, 16.75], [-6.33, 6.09, 18.01], [-6.33, 3.66, 19.26], [-4.22, 4.87, 19.26], [-6.33, 6.09, 20.51], [-4.22, 4.87, 21.78], [-6.34, 3.65, 23.05], [-6.34, 6.09, 22.99], [-4.17, 4.84, 24.18], [-6.28, 5.85, 25.42], [-6.26, 3.54, 27.42], [-4.21, 4.88, 26.62], [-6.17, 6.06, 27.72], [-6.33, 8.53, 6.83], [-8.44, 7.31, 8.08], [-6.33, -1.22, 7.96], [-6.33, 8.53, 9.25], [-6.33, -1.22, 10.49], [-8.44, 7.31, 11.73], [-6.33, 8.53, 11.73], [-6.33, -1.22, 12.98], [-6.33, 8.53, 14.24], [-8.44, 7.31, 15.5], [-6.33, -1.22, 15.5], [-6.33, 8.53, 16.75], [-6.33, -1.22, 18.01], [-8.44, 7.31, 19.26], [-6.33, 8.53, 19.26], [-6.33, -1.22, 20.51], [-6.33, 8.53, 21.78], [-8.44, 7.3, 23.02], [-6.33, -1.22, 23.05], [-6.32, 8.48, 24.32], [-6.35, -1.14, 25.57], [-8.4, 7.25, 26.83], [-6.25, 8.51, 26.89], [-6.19, -1.48, 27.93], [-8.44, -2.44, 6.83], [-2.11, 10.97, 8.08], [-10.55, -1.22, 7.96], [-8.44, -2.44, 9.25], [-10.55, -1.22, 10.49], [0.0, 0.0, 11.73], [-8.44, -2.44, 11.73], [-10.55, -1.22, 12.98], [-8.44, -2.44, 14.24], [0.0, 0.0, 15.5], [-10.55, -1.22, 15.5], [-8.44, -2.44, 16.75], [-10.55, -1.22, 18.01], [0.0, 0.0, 19.26], [-8.44, -2.44, 19.26], [-10.55, -1.22, 20.51], [-8.44, -2.44, 21.78], [-10.55, -3.64, 23.04], [-10.55, -1.21, 23.02], [-8.39, -2.42, 24.26], [-10.43, -1.29, 25.55], [-0.03, 0.08, 27.09], [-8.43, -2.48, 26.82], [-11.0, -0.77, 27.98], [-10.55, 1.22, 6.83], [-2.11, 3.66, 8.08], [-2.11, 6.09, 7.96], [-10.55, 1.22, 9.25], [-2.11, 6.09, 10.49], [-2.11, 3.66, 11.73], [-10.55, 1.22, 11.73], [-2.11, 6.09, 12.98], [-10.55, 1.22, 14.24], [-2.11, 3.66, 15.5], [-2.11, 6.09, 15.5], [-10.55, 1.22, 16.75], [-2.11, 6.09, 18.01], [-2.11, 3.66, 19.26], [-10.55, 1.22, 19.26], [-2.11, 6.09, 20.51], [-10.55, 1.22, 21.78], [-2.1, 3.66, 22.93], [-2.11, 6.09, 22.98], [-10.52, 1.23, 24.24], [-2.11, 6.25, 25.43], [-2.08, 3.75, 26.14], [-10.57, 1.3, 26.71], [-2.12, 6.06, 27.83], [-2.11, 8.53, 6.83], [-4.22, 7.31, 8.08], [-4.22, 9.75, 7.96], [-2.11, 8.53, 9.25], [-4.22, 9.75, 10.49], [-4.22, 7.31, 11.73], [-2.11, 8.53, 11.73], [-4.22, 9.75, 12.98], [-2.11, 8.53, 14.24], [-4.22, 7.31, 15.5], [-4.22, 9.75, 15.5], [-2.11, 8.53, 16.75], [-4.22, 9.75, 18.01], [-4.22, 7.31, 19.26], [-2.11, 8.53, 19.26], [-4.22, 9.75, 20.51], [-2.11, 8.53, 21.78], [-4.22, 7.31, 23.03], [-4.22, 9.76, 23.01], [-2.13, 8.59, 24.22], [-4.18, 9.82, 25.49], [-4.17, 7.32, 26.77], [-2.12, 8.59, 26.72], [-4.27, 9.75, 27.88], [-10.3, 3.16, 39.38], [-9.77, 0.42, 39.17], [-8.59, 1.56, 36.96], [-11.49, 2.02, 37.04], [-10.3, 3.16, 34.7], [-9.78, 0.42, 34.7], [-8.66, 1.55, 32.46], [-11.5, 1.9, 32.43], [-10.49, 3.2, 30.16], [-9.7, 0.5, 30.08], [-6.87, -0.04, 39.38], [-8.45, 8.19, 39.17], [-5.16, -1.64, 36.96], [-8.06, -1.18, 37.04], [-6.87, -0.04, 34.7], [-8.46, 8.19, 34.7], [-5.16, -1.57, 32.44], [-8.09, -1.19, 32.26], [-6.87, 0.19, 29.92], [-8.46, 8.19, 30.28], [-2.12, 4.53, 39.38], [-1.59, 1.79, 39.17], [-10.96, -0.72, 36.96], [-3.31, 3.39, 37.04], [-2.12, 4.53, 34.7], [-1.6, 1.79, 34.7], [-10.97, -0.85, 32.22], [-3.3, 3.41, 32.54], [-2.16, 4.35, 30.19], [-2.0, 1.43, 29.5], [-9.25, -2.32, 39.38], [-10.83, 5.9, 39.17], [-9.64, 7.05, 36.96], [-10.43, -3.46, 37.04], [-9.25, -2.32, 34.7], [-10.83, 5.9, 34.7], [-9.55, 7.09, 32.55], [-10.25, -3.48, 32.46], [-9.03, -2.3, 29.56], [-10.74, 6.01, 30.47], [-7.93, 5.45, 39.38], [-7.4, 2.7, 39.17], [-6.21, 3.85, 36.96], [-9.12, 4.3, 37.04], [-7.93, 5.44, 34.7], [-7.4, 2.7, 34.7], [-6.17, 3.94, 32.46], [-9.07, 4.36, 32.34], [-8.1, 5.39, 29.64], [-7.45, 2.83, 30.37], [-4.5, 2.25, 39.38], [-3.97, -0.49, 39.17], [-2.78, 0.65, 36.96], [-5.69, 1.1, 37.04], [-4.5, 2.25, 34.7], [-3.97, -0.5, 34.7], [-2.72, 0.66, 32.35], [-5.83, 1.13, 32.45], [-4.61, 2.29, 30.35], [-4.04, -0.46, 30.16], [-3.18, 10.02, 39.38], [-2.65, 7.27, 39.17], [-12.02, 4.76, 36.96], [-4.37, 8.87, 37.04], [-3.18, 10.01, 34.7], [-2.65, 7.27, 34.7], [-12.07, 4.67, 32.47], [-4.46, 8.82, 32.31], [-2.95, 10.01, 30.27], [-2.85, 7.2, 30.15], [-5.55, 7.73, 39.38], [-5.02, 4.99, 39.17], [-3.84, 6.13, 36.96], [-6.74, 6.59, 37.04], [-5.55, 7.73, 34.7], [-5.03, 4.99, 34.7], [-3.88, 6.1, 32.41], [-6.76, 6.64, 32.2], [-5.68, 7.85, 29.76], [-5.04, 5.03, 29.98]], "largest_force_eV_per_A": 0.032}, "run_times": ["structure search with the learned potential PET-MAD and D3 (272 atoms): 437 s on 16 vCPUs (AMD EPYC).", "r²SCAN+rVV10 potentials and edges of a bulk crystal in our DFT code (8 atoms): 4 s on 16 vCPUs (AMD EPYC).", "HSE06 band edges of a bulk crystal in our DFT code (8 atoms): 5 s on 16 vCPUs (AMD EPYC).", "r²SCAN+rVV10 relaxation of a slab in our DFT code, 3 runs (80 to 272 atoms): 72 to 721 s each on 16 vCPUs (Intel Xeon).", "r²SCAN+rVV10 single point of a slab in our DFT code (272 atoms): 554 s on 60 vCPUs (Intel Xeon).", "r²SCAN+rVV10 single point of a slab in our DFT code, 2 runs (80 to 192 atoms): 80 to 112 s each on 16 vCPUs (AMD EPYC)."]}